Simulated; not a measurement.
{"series": "Paramagnetic pairs with Y on a site of La in hexagonal La₂O₃, at the charge 0", "what_changes": "its partner (a small v is a vacancy)", "about": "These values are gathered from the members' own records, and the series may have further members that aren't given here. A pair of members is compared in the methods that have both. The methods disagree on it if two put it in opposite orders, each by more than any stated margin, and it's otherwise too close to tell if one is within that margin. Signs are counted likewise. A percentage is null where the mean size is within the margin. Agreement between methods doesn't show that they're right.", "quantities": [{"quantity": "the principal hyperfine coupling of ¹³⁹La, for the shell and along the axis where it's largest in HSE06, in MHz", "methods_and_checks": ["These are calculated by DFT in VASP, in HSE06, a dielectric-dependent PBE0, r²SCAN and PBEsol, all at HSE06's static structure, with no spin–orbit coupling. Even in the hybrids, a small isotropic part can be off by tens of per cent or more for that reason, as each record's tests on radicals show. Each cell has one k-point. For the same spin density a coupling goes as 1/S. Against measured couplings, HSE06's median error in size was 7% for nuclei other than transition-metal guests' own, which passed our check, and 39% for those, which missed it: d³ and d⁵ ions were too small, and the d⁷ and d⁸ ions of Co, Ni and Cu too large."], "members": [{"member": "Ge_La, S = 1/2", "note": "never the lowest charge", "HSE06": 17.8, "DD-PBE0": 18.2, "r²SCAN": 18.5, "PBEsol": 23.5}, {"member": "H_i, S = 1/2", "note": "never the lowest charge", "r²SCAN": 117.0}, {"member": "Hf_La, S = 1/2", "HSE06": 71.6, "DD-PBE0": 71.4, "r²SCAN": 80.4}, {"member": "N_O, S = 1/2", "note": "on site 1 of O's 2 kinds (6 La at a mean 2.73 Å in the crystal)", "HSE06": 52.6, "DD-PBE0": 52.2, "r²SCAN": 60.2, "PBEsol": 42.8}, {"member": "Si_La, S = 1/2", "note": "never the lowest charge", "HSE06": 46.6, "DD-PBE0": 46.5, "r²SCAN": 51.2, "PBEsol": 49.3}, {"member": "Sr_La, S = 1/2", "note": "perhaps not the lowest state", "HSE06": 20.0, "DD-PBE0": 20.7, "r²SCAN": 26.0, "PBEsol": 22.2}, {"member": "Zr_La, S = 1/2", "note": "a small coupling of Zr is rough; never the lowest charge", "HSE06": 17.4, "DD-PBE0": 17.5, "r²SCAN": 16.1, "PBEsol": 17.0}]}, {"quantity": "the principal hyperfine coupling of ¹⁷O, for the shell and along the axis where it's largest in HSE06, in MHz", "methods_and_checks": ["These are calculated by DFT in VASP, in HSE06, a dielectric-dependent PBE0, r²SCAN and PBEsol, all at HSE06's static structure, with no spin–orbit coupling. Even in the hybrids, a small isotropic part can be off by tens of per cent or more for that reason, as each record's tests on radicals show. Each cell has one k-point. For the same spin density a coupling goes as 1/S. Against measured couplings, HSE06's median error in size was 7% for nuclei other than transition-metal guests' own, which passed our check, and 39% for those, which missed it: d³ and d⁵ ions were too small, and the d⁷ and d⁸ ions of Co, Ni and Cu too large."], "members": [{"member": "Ge_La, S = 1/2", "note": "never the lowest charge", "HSE06": -142.0, "DD-PBE0": -141.0, "r²SCAN": -144.0, "PBEsol": -127.0}, {"member": "H_i, S = 1/2", "note": "never the lowest charge", "HSE06": -196.0, "DD-PBE0": -195.0, "r²SCAN": -191.0, "PBEsol": -172.0}, {"member": "Hf_La, S = 1/2", "HSE06": -10.8, "DD-PBE0": -10.7, "r²SCAN": -12.7, "PBEsol": -6.9}, {"member": "N_O, S = 1/2", "note": "on site 1 of O's 2 kinds (6 La at a mean 2.73 Å in the crystal)", "HSE06": -4.65, "DD-PBE0": -4.68, "r²SCAN": -5.71, "PBEsol": -5.07}, {"member": "Si_La, S = 1/2", "note": "never the lowest charge", "HSE06": -13.9, "DD-PBE0": -13.8, "r²SCAN": -16.3, "PBEsol": -9.08}, {"member": "Sr_La, S = 1/2", "note": "perhaps not the lowest state", "HSE06": -228.0, "DD-PBE0": -222.0, "r²SCAN": -239.0, "PBEsol": -164.0}, {"member": "Zr_La, S = 1/2", "note": "a small coupling of Zr is rough; never the lowest charge", "HSE06": -14.9, "DD-PBE0": -14.8, "r²SCAN": -14.5, "PBEsol": -13.0}], "agreement": {"margin": 1.0, "all methods": {"on_each_member's_sign": {"agree": 7, "disagree": 0}, "on_each_pair's_order": {"agree": 19, "disagree": 2}}, "DD-PBE0 against HSE06": {"on_each_member's_sign": {"agree": 7, "disagree": 0}, "on_each_pair's_order": {"agree": 20, "disagree": 0, "too_close_to_tell": 1}, "mean_difference": 1.18, "mean_absolute_difference_as_percent_of_the_mean_size": 1.4, "mean_absolute_difference_in_changes_between_members_as_percent_of_their_mean_size": 1.8}, "r²SCAN against HSE06": {"on_each_member's_sign": {"agree": 7, "disagree": 0}, "on_each_pair's_order": {"agree": 20, "disagree": 0, "too_close_to_tell": 1}, "mean_difference": -1.85, "mean_absolute_difference_as_percent_of_the_mean_size": 3.9, "mean_absolute_difference_in_changes_between_members_as_percent_of_their_mean_size": 4.7}, "PBEsol against HSE06": {"on_each_member's_sign": {"agree": 7, "disagree": 0}, "on_each_pair's_order": {"agree": 19, "disagree": 1, "too_close_to_tell": 1}, "mean_difference": 16.2, "mean_absolute_difference_as_percent_of_the_mean_size": 18.7, "mean_absolute_difference_in_changes_between_members_as_percent_of_their_mean_size": 21.3}}}]}